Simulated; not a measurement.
{"title": "F dissolved in Mo₃Al, between its sites and at its vacancies", "series": ["F in intermetallic compounds, at vacancies", "F in intermetallic compounds, between the sites", "Light impurities in Mo₃Al, at Al vacancies", "Light impurities in Mo₃Al, at Mo vacancies", "Light impurities in Mo₃Al, between the sites"], "method": "Plane-wave PAW DFT in VASP 6.6.1, in a neutral periodic cell of the ideal crystal, of fixed size, with no spin–orbit coupling. The supercells have no spin, though PBEsol tested the guest's main structures for a moment. The learned potentials PET-MAD-S 1.6 and PET-OMAD-S 1.0 proposed structures and shaped the optimiser's steps, and give none of the values. r²SCAN relaxed them with quicker settings: a coarse 2×2×2 k-mesh, a smearing of 0.2 eV, a cutoff of 400 eV, and softer PAW datasets, some with fewer semicore shells. Those also gave the guest's force constants, by central differences with the host held still. Its final energies are single points at 500 eV, with the recommended or harder datasets, on a 4×4×4 mesh in the coarse mesh's density (Harris's energy), extrapolated from a smearing of 0.1 eV to none. For those each structure was given any symmetry that it had within 0.1 Å, and stretched to those datasets' lattice, which was relaxed at 800 eV. r²SCAN+rVV10, PBEsol and RPBE gave single points at those structures on the coarse mesh, stretched to each one's own lattice (for r²SCAN+rVV10 only to first order, by the pressure), and take r²SCAN's correction for the mesh and its force constants. Each relaxed its own gases and elements.", "search": "Each potential relaxed the guest from starts all over the crystal and within 2.8 Å of each vacancy, and shook the lowest forms. Forms with a neighbour of another element in the vacancy, and the guest at that neighbour's site, were also sought. r²SCAN screened the unlike low ones by single points, and relaxed the likeliest. A lower form can be missed, and the guest meets no other defect or guest. Twenty random cases were searched again, harder and from another seed but with the same potentials. They gave no lower interstitial, and one trap that was 0.04 eV lower. ", "definitions": "A solution energy is that of putting one guest atom in the crystal, in the lowest form found, and is positive where that costs energy. It's static unless it has the zero-point energies, of the guest and the gas alone. At a vacancy the guest may take the empty site or lie beside it, and the removed atom joins its own pure element (face-centred cubic Al; body-centred cubic Mo), so those energies are lower in a crystal that is poor in that element, and the sites are not for one equilibrium. A binding energy is that gained when an interstitial guest meets a vacancy that is already there. A solubility is the guests per host atom in equilibrium with 1 bar of each named gas, for an ideal gas and guests that don't meet. Above about −2 it only says how far the guest's activity must fall for the solution to be dilute, and any compound that the guest forms with the host would cap it. Values at a temperature count the guest's own harmonic vibrations and its equivalent places, but not the host's vibrations, expansion, melting or changes of phase, which can be worth a decade or two. A relaxation volume is the defect's swelling of the crystal at a fixed shape: the rise in the cell's pressure times its volume, over the bulk modulus for an even scaling of the perfect crystal. A free crystal's can differ much where the crystal is anisotropic or its atoms shift under pressure, and a small one even in sign. The strain energy is roughly what the even swelling would release, and hasn't been taken off.", "known_errors": "We found no sound measurement for this sort of guest and host, so these values are unchecked. In tests, a still finer mesh moved solution and binding energies by up to 0.07 eV (6%) in eight cases, harder datasets at 600 eV by up to 0.04 eV (1%) in six, and a self-consistent density moved five solution energies by up to 0.03 eV (1%). Seventeen metals' vacancies were within 3% of a second program's. The fine mesh's own correction can be 0.6 eV (20 to 60%), so the other methods, which borrow it, aren't wholly independent. The cell's size wasn't tested. Relaxation volumes come from the coarse mesh, and were up to 12% off for five interstitials, and probably about 20% for copper's vacancy, though one doubtful test gave 50%.", "host": {"name": "Mo₃Al", "structure": "Cr₃Si type (A15)", "space_group": "Pm-3n (223)", "r²SCAN lattice constants, Å": [4.952, 4.952, 4.952], "r²SCAN bulk modulus, under a uniform stretch with no relaxation, GPa": 235, "supercell": "128 sites, about 14 Å or more from their images", "formation energy, eV per atom": {"r²SCAN": -0.26, "r²SCAN+rVV10": -0.25, "PBEsol": -0.24, "RPBE": -0.24}, "r²SCAN mean Bader charges, e": {"Mo": -0.4, "Al": 1.19}}, "forms": {"as an interstitial": {"solution energy, eV": {"from F₂ gas": {"static": {"r²SCAN": 1.06, "r²SCAN+rVV10": 1.02, "PBEsol": 1.33, "RPBE": 1.6}, "with zero-point energies": {"r²SCAN": 1.12, "r²SCAN+rVV10": 1.07, "PBEsol": 1.38, "RPBE": 1.66}}, "from HF, leaving H₂": {"static": {"r²SCAN": 3.89, "r²SCAN+rVV10": 3.84, "PBEsol": 4.13, "RPBE": 4.3}, "with zero-point energies": {"r²SCAN": 3.86, "r²SCAN+rVV10": 3.81, "PBEsol": 4.1, "RPBE": 4.28}}}, "agreement": "r²SCAN, r²SCAN+rVV10, PBEsol and RPBE put the static solution energy from F₂ gas from 1.02 to 1.60 eV, a spread of 55% of r²SCAN's value.", "log₁₀ of the solubility in this form": {"under F₂": {"100 °C": {"r²SCAN": -19.0, "r²SCAN+rVV10": -18.4, "PBEsol": -22.6, "RPBE": -26.3}, "400 °C": {"r²SCAN": -12.3, "r²SCAN+rVV10": -12.0, "PBEsol": -14.3, "RPBE": -16.4}, "800 °C": {"r²SCAN": -9.2, "r²SCAN+rVV10": -8.9, "PBEsol": -10.4, "RPBE": -11.7}}, "under HF and H₂": {"100 °C": {"r²SCAN": -56.4, "r²SCAN+rVV10": -55.8, "PBEsol": -59.7, "RPBE": -62.0}, "400 °C": {"r²SCAN": -33.2, "r²SCAN+rVV10": -32.9, "PBEsol": -35.0, "RPBE": -36.3}, "800 °C": {"r²SCAN": -22.4, "r²SCAN+rVV10": -22.1, "PBEsol": -23.5, "RPBE": -24.3}}}, "r²SCAN's lowest form": {"form": "The guest lies 1.41 Å from the nearest site, which is one of Al.", "guest's nearest atoms' distances, Å": {"Al": [1.75], "Mo": [2.07, 2.08, 2.08]}, "guest's Bader charge, e": -0.92, "guest's Bader volume, Å³": 7.8, "quanta of the guest's vibrations, meV": [46, 60, 67], "relaxation volume, Å³": 11.7, "strain energy of the fixed cell, eV": 0.05, "atoms around the guest (x y z from it, Å)": "Al -0.81 0.00 -1.55; Mo 2.07 0.00 -0.04; Mo -0.72 -1.35 1.40; Mo -0.72 1.35 1.40; Mo 0.61 2.54 -1.28; Mo 0.61 -2.54 -1.28; Mo 1.84 0.00 2.48; Mo 1.87 0.00 -2.50; Mo -3.17 0.00 0.00; Al 1.83 -2.49 1.22; Al 1.83 2.49 1.22; Mo -1.88 -2.49 -1.24; Mo -1.88 2.49 -1.24"}, "other low forms": [{"static energy over that form, eV": {"r²SCAN": 0.08, "r²SCAN+rVV10": 0.07, "PBEsol": 0.04, "RPBE": 0.05}, "in r²SCAN": {"form": "The guest lies 1.47 Å from the nearest site, which is one of Al.", "guest's nearest atoms' distances, Å": {"Al": [1.77], "Mo": [2.12, 2.12, 2.12]}, "guest's Bader charge, e": -0.93, "guest's Bader volume, Å³": 8.0, "quanta of the guest's vibrations, meV": [49, 49, 55], "relaxation volume, Å³": 11.0, "strain energy of the fixed cell, eV": 0.05, "atoms around the guest (x y z from it, Å)": "Al -1.02 -1.02 1.02; Mo -0.98 0.39 -1.84; Mo 0.39 1.84 0.98; Mo 1.84 -0.98 -0.39; Al 1.64 1.64 -1.64; Mo 1.68 -0.87 2.12; Mo -2.12 1.68 0.87; Mo -0.87 -2.12 -1.68; Mo 2.86 1.63 0.86; Mo -0.86 2.86 -1.63; Mo 1.63 -0.86 -2.86; Mo -3.34 -0.85 -0.40; Mo -0.85 0.40 3.34; Mo 0.40 -3.34 0.85"}}]}, "at the Al vacancy": {"lone vacancy's formation energy, eV": {"r²SCAN": 3.8, "r²SCAN+rVV10": 3.88, "PBEsol": 3.75, "RPBE": 3.52}, "solution energy, with the making of the vacancy, eV": {"from F₂ gas": {"static": {"r²SCAN": 2.28, "r²SCAN+rVV10": 2.25, "PBEsol": 2.42, "RPBE": 2.57}, "with zero-point energies": {"r²SCAN": 2.3, "r²SCAN+rVV10": 2.27, "PBEsol": 2.45, "RPBE": 2.6}}, "from HF, leaving H₂": {"static": {"r²SCAN": 5.1, "r²SCAN+rVV10": 5.07, "PBEsol": 5.22, "RPBE": 5.27}, "with zero-point energies": {"r²SCAN": 5.05, "r²SCAN+rVV10": 5.01, "PBEsol": 5.17, "RPBE": 5.21}}}, "binding energy, eV": {"static": {"r²SCAN": 2.59, "r²SCAN+rVV10": 2.65, "PBEsol": 2.65, "RPBE": 2.55}, "with zero-point energies": {"r²SCAN": 2.62, "r²SCAN+rVV10": 2.68, "PBEsol": 2.68, "RPBE": 2.58}}, "agreement": "r²SCAN, r²SCAN+rVV10, PBEsol and RPBE put the static binding energy from 2.55 to 2.65 eV, a spread of 4% of r²SCAN's value.", "log₁₀ of the vacancies per host atom that would trap half of the guests": {"100 °C": {"r²SCAN": -36.2, "r²SCAN+rVV10": -37.0, "PBEsol": -37.0, "RPBE": -35.6}, "400 °C": {"r²SCAN": -20.5, "r²SCAN+rVV10": -20.9, "PBEsol": -20.9, "RPBE": -20.1}, "800 °C": {"r²SCAN": -13.2, "r²SCAN+rVV10": -13.5, "PBEsol": -13.4, "RPBE": -12.9}}, "in r²SCAN": {"form": "The guest lies 0.89 Å from the nearest site, which is one of Al. Site with no atom of its own within 0.7 Å: Al (0.9 Å from the guest).", "guest's nearest atoms' distances, Å": {"Mo": [2.16, 2.16, 2.16, 2.8, 2.8]}, "guest's Bader charge, e": -0.78, "guest's Bader volume, Å³": 9.0, "quanta of the guest's vibrations, meV": [35, 37, 41], "relaxation volume, Å³": -0.4, "strain energy of the fixed cell, eV": 0.0, "atoms around the guest (x y z from it, Å)": "Mo 1.68 1.31 -0.34; Mo 1.68 -1.31 -0.34; Mo 0.37 0.00 2.13; Mo -0.84 -2.51 0.91; Mo -0.84 2.51 0.91; Mo 0.41 0.00 -2.84; Mo -2.09 0.00 2.17; Mo -0.83 -2.47 -1.56; Mo -0.83 2.47 -1.56; Mo -2.04 0.00 -2.75; Mo -3.25 1.23 -0.33; Mo -3.25 -1.23 -0.33"}}, "at the Mo vacancy": {"lone vacancy's formation energy, eV": {"r²SCAN": 3.36, "r²SCAN+rVV10": 3.47, "PBEsol": 3.35, "RPBE": 3.05}, "solution energy, with the making of the vacancy, eV": {"from F₂ gas": {"static": {"r²SCAN": 1.29, "r²SCAN+rVV10": 1.3, "PBEsol": 1.48, "RPBE": 1.57}, "with zero-point energies": {"r²SCAN": 1.31, "r²SCAN+rVV10": 1.32, "PBEsol": 1.5, "RPBE": 1.59}}, "from HF, leaving H₂": {"static": {"r²SCAN": 4.12, "r²SCAN+rVV10": 4.12, "PBEsol": 4.28, "RPBE": 4.27}, "with zero-point energies": {"r²SCAN": 4.05, "r²SCAN+rVV10": 4.05, "PBEsol": 4.21, "RPBE": 4.21}}}, "binding energy, eV": {"static": {"r²SCAN": 3.13, "r²SCAN+rVV10": 3.19, "PBEsol": 3.2, "RPBE": 3.09}, "with zero-point energies": {"r²SCAN": 3.17, "r²SCAN+rVV10": 3.23, "PBEsol": 3.24, "RPBE": 3.12}}, "agreement": "r²SCAN, r²SCAN+rVV10, PBEsol and RPBE put the static binding energy from 3.09 to 3.20 eV, a spread of 4% of r²SCAN's value.", "log₁₀ of the vacancies per host atom that would trap half of the guests": {"100 °C": {"r²SCAN": -43.5, "r²SCAN+rVV10": -44.3, "PBEsol": -44.3, "RPBE": -42.8}, "400 °C": {"r²SCAN": -24.5, "r²SCAN+rVV10": -24.9, "PBEsol": -24.9, "RPBE": -24.1}, "800 °C": {"r²SCAN": -15.7, "r²SCAN+rVV10": -15.9, "PBEsol": -15.9, "RPBE": -15.4}}, "in r²SCAN": {"form": "The guest lies 1.13 Å from the nearest site, which is one of Mo. Site with no atom of its own within 0.7 Å: Mo (1.1 Å from the guest).", "guest's nearest atoms' distances, Å": {"Al": [1.87], "Mo": [2.18, 2.24]}, "guest's Bader charge, e": -0.88, "guest's Bader volume, Å³": 9.8, "quanta of the guest's vibrations, meV": [29, 35, 39], "relaxation volume, Å³": 0.4, "strain energy of the fixed cell, eV": 0.0, "atoms around the guest (x y z from it, Å)": "Al 0.69 1.67 0.50; Mo 1.89 -0.98 0.45; Mo 0.71 0.33 -2.10; Mo -1.88 1.65 -0.79; Al -1.80 -0.90 -2.03; Mo -1.86 1.67 1.70; Mo 0.71 -2.17 -2.10; Mo -2.96 -0.87 0.43; Mo 0.73 0.35 3.03; Al 0.61 -3.33 0.44; Al -1.74 -0.86 2.86"}}}, "run_times": ["a perfect crystal, relaxed in r²SCAN in VASP, 4 runs (1 to 8 atoms): 50 to 393 s each on 32 vCPUs (AMD EPYC, Intel Xeon).", "a perfect crystal, relaxed in PBEsol in VASP, 3 runs (1 to 8 atoms): 27 to 182 s each on 32 vCPUs (AMD EPYC).", "a perfect crystal, relaxed in RPBE in VASP, 3 runs (1 to 8 atoms): 27 to 259 s each on 32 vCPUs (AMD EPYC, Intel Xeon).", "a perfect crystal, relaxed in r²SCAN+rVV10 in VASP, 3 runs (1 to 8 atoms): 50 to 359 s each on 32 vCPUs (AMD EPYC, Intel Xeon).", "a reference gas, relaxed in r²SCAN in VASP, with its vibrations, 3 runs (2 atoms): 197 to 355 s each on 16 vCPUs (AMD EPYC, Intel Xeon).", "a reference gas, relaxed in PBEsol in VASP, with its vibrations, 3 runs (2 atoms): 142 to 195 s each on 16 vCPUs (AMD EPYC, Intel Xeon).", "a reference gas, relaxed in RPBE in VASP, with its vibrations, 3 runs (2 atoms): 90 to 153 s each on 16 vCPUs (AMD EPYC).", "a reference gas, relaxed in r²SCAN+rVV10 in VASP, with its vibrations, 3 runs (2 atoms): 550 to 829 s each on 16 vCPUs (AMD EPYC).", "single points in r²SCAN and r²SCAN+rVV10 in VASP, with Bader charges by critic2, and r²SCAN's levels on the fine mesh, 8 runs (127 to 129 atoms): 3,051 to 10,910 s each on 32 vCPUs (AMD EPYC, Intel Xeon).", "a PBEsol single point in VASP, on the coarse mesh, 8 runs (127 to 129 atoms): 1,341 to 2,099 s each on 16 vCPUs (AMD EPYC, Intel Xeon).", "a RPBE single point in VASP, on the coarse mesh, 8 runs (127 to 129 atoms): 1,167 to 2,076 s each on 16 vCPUs (AMD EPYC, Intel Xeon).", "a search for forms and paths with the learned potential PET-MAD-S 1.6, which only proposes structures (129 atoms): 3,587 s on 8 vCPUs (AMD EPYC).", "a search for forms and paths with the learned potential PET-OMAD-S 1.0, which only proposes structures (129 atoms): 3,845 s on 8 vCPUs (AMD EPYC).", "the choice of the next runs, with any further paths from the learned potential PET-MAD-S 1.6, 4 runs: 2 to 3 s each on 4 vCPUs (AMD EPYC).", "a r²SCAN single point in VASP, to screen a proposed structure, 24 runs (127 to 129 atoms): 1,347 to 8,344 s each on 16 vCPUs (AMD EPYC, Intel Xeon).", "a r²SCAN relaxation in VASP, with the guest's force constants, 8 runs (128 to 129 atoms): 4,861 to 8,691 s each on 32 vCPUs (AMD EPYC, Intel Xeon).", "a r²SCAN search for a saddle in VASP, with the guest's force constants and a descent to its ends (129 atoms): 7,506 s on 32 vCPUs (AMD EPYC).", "PBEsol single points in VASP, with and without spin, 4 runs (128 to 129 atoms): 3,250 to 5,290 s each on 16 vCPUs (AMD EPYC).", "a search for single sites' forms with the learned potential PET-MAD-S 1.6, which only proposes structures, 2 runs (127 atoms): 250 to 539 s each on 4 vCPUs (AMD EPYC).", "a search for single sites' forms with the learned potential PET-OMat-S 1.0, which only proposes structures, 2 runs (127 atoms): 155 to 179 s each on 4 vCPUs (AMD EPYC).", "a r²SCAN relaxation in VASP, 2 runs (127 atoms): 3,130 to 4,053 s each on 32 vCPUs (AMD EPYC, Intel Xeon).", "a search for the guest's forms at a vacancy with the learned potential PET-MAD-S 1.6, which only proposes structures, 4 runs (128 atoms): 265 to 753 s each on 8 vCPUs (AMD EPYC, Intel Xeon).", "a search for the guest's forms at a vacancy with the learned potential PET-OMAD-S 1.0, which only proposes structures, 2 runs (128 atoms): 152 to 423 s each on 8 vCPUs (AMD EPYC, Intel Xeon)."]}